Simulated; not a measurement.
{"series": "Thermal ALD from TiF4 and AlH(CH3)2", "what_changes": "the film or its face", "about": "These values are gathered from the members' own records, and the series may have further members that aren't given here. A pair of members is compared in the methods that have both. The methods disagree on it if two put it in opposite orders, each by more than any stated margin, and it's otherwise too close to tell if one is within that margin. Signs are counted likewise. A percentage is null where the mean size is within the margin. Agreement between methods doesn't show that they're right.", "quantities": [{"quantity": "the width of the film's window of self-limited growth up to 400 °C, in K (25 for each temperature in it)", "methods_and_checks": ["Our own mean-field simulations of thermal ALD on one face of the film, every 25 °C from 50 to 650 °C, with rate constants from plane-wave DFT: rev-vdW-DF2's structures and vibrations, and each functional's single points. Doses are 10 Pa of the precursor for 2 s and 100 Pa of each co-reactant for 10 s. optB88-vdW is close kin to rev-vdW-DF2, and RPBE has no dispersion, which can give a molecule a false barrier to landing. The model has only the film's own surface and buries free carbon only where a quantity says so, so it can miss the decomposition that ends a real window. It assumes that by-products never return, so that an uphill cycle can run, that a dose of Si or B limits itself, and that just one layer of a compound film can react in a cycle, and mixes freely. It also assumes that H and a co-reactant's own species don't crowd the precursor's, though in DFT's layers they do. Many windows rest on that, so a note gives rev-vdW-DF2's value with shared crowding where it differs. Each cycle has its own list of steps, whose choice can change a carbon-bearing precursor's growth hundreds of times, and decide whether there is any. A full layer can jam, since a step's products need their whole size in it, which can give a false lack of growth. Growth can be very sensitive to those sizes: making one residue 7% smaller cut one cycle's a hundredfold, and giving fragments that differ only in H their own sizes, in place of one, moved some onsets by over 200 K, in several functionals alike. Growth counts as the film's where it's near its composition, the precursor doesn't go on depositing with its residues, and no one foreign solid stays favoured, with over one atom a nm² of its foreign elements on the face, through all the doses (in unlimited growth, the precursor's) of the last cycle, or of most of the last ones where they swing. One usually is after some dose, so a real film may be impure. Growth doesn't count as self-limited where a longer dose of the precursor, or of a co-reactant with Al or Zn, was found to raise the deposit steeply, to several layers. All four functionals put every checked deposition from a halide, a carbonyl or RuO4 too far uphill, by about half of its enthalpy's mean size, so a lack of growth, or etching, may be false even where they agree. This model missed our pass mark against published processes (70% of each outcome right, and temperatures within 50 K, better than guessing their median and 75% in order). So did an earlier version, whose cases guided its changes. It ran at its own doses, on flat faces, and is fitted to no case, but wasn't built blind to any. Growth counted, self-limited or not, at any temperature that the paper tried, unless one foreign solid stayed favoured. The figures are rev-vdW-DF2's. Its new cases are too few for a pass. Of 6 processes that grew the metal, it grew it in 3, but all of those are just old cases with one more dose. In 6 that grew an oxide or a nitride, it grew no metal, but nothing else either. For 7 precursors, its temperatures of decomposition were a mean 219 K from the published ones (42% of the absolute temperature; +162 K with its sign), or 120 K (23%; +40 K) if their carbon can become graphite, against 85 K for guessing their median. Many of the published ones are only upper bounds, and one is disputed. On the old cases, which are no test of the changes, it grew the metal in 19 of the 24 that did (RPBE in 4, and rev-vdW-DF2 in 2 if every adsorbate crowds every other), and wrongly in 3 of the 11 that didn't. It was off by 78 K (16%; +58 K) in 18 lowest reported temperatures of growth, against 47 K for guessing, and by 267 K (50%; +255 K) in 8 of decomposition, or 126 K (24%; +37 K) with graphite, against 86 K. Temperatures outside 50 to 650 °C count as those ends, and without graphite 9 of the 15 precursors didn't decompose below 650 °C. Most of the processes that grew the metal burn the ligands of Ru, Rh or Ir, and none confirms the model's growth from a chloride, or of a silicide or an aluminide. The model also missed our pass mark on published processes for Co, Cu, Ni, Pt, W and four nitrides, with no silicide or aluminide among them. They were listed beforehand, but the model was then changed after runs on closely related cycles, and a few weren't calculated. In rev-vdW-DF2 it grew the metal in 13 of 15 that did (7 if every adsorbate crowds every other, and 4 in RPBE), though two of those were only a Cu precursor's own decomposition. The count stayed at 13 until more of nitrogen's steps were added, which made it 14, but that came after these results had been seen, so the gain is no test. It grew the metal in just 2 of 12 more that had been set aside as poorer tests. It grew a conducting nitride in 2 of 10 that did, and only from 450 °C. Of 28 that gave an oxide, another nitride or nothing, it wrongly grew the conductor in 11 (4 with that crowding), and nothing in 14. With O₂ or O₃ as the only co-reactant, all 12 processes of Co, Cu, Ni and W really gave oxides, but it gave the metal in 7. It was off by a mean 122 K (23% of the absolute temperature; +89 K with its sign) in 11 lowest reported temperatures of growth, most of all on the nitrides, against 79 K for guessing their median. In 11 temperatures of decomposition, many only bounds and none on Cu or Ni, it was off by 264 K (51%; +264 K), or 135 K (26%; +84 K) with graphite, against 66 K. Those figures count as 650 °C the 2 that didn't grow below that, and the 7 that didn't decompose (1 with graphite)."], "members": [{"member": "Al₃Ti(110)", "note": "AlF or AlF3 or TiF3 leaves as fast as its vapour pressure in the model allows at 275 to 450 °C in rev-vdW-DF2; 375 to 625 °C in r²SCAN+rVV10; 275 to 500 °C in optB88-vdW; 150 to 225 °C in RPBE. That rate is an upper bound, and the pressure can be several powers of ten off, so any etching, onset or end of growth there is unsure. In rev-vdW-DF2 at 225 to 400 °C a dose converts or removes nearly all of the main solid in the one layer within reach, so with a deeper reach it might go on. Near or below the simulated amounts of C*, DFT's layers rebuild the face or react, so their saturation is unsure, and a real face may go on reacting.", "rev-vdW-DF2": 0.0, "r²SCAN+rVV10": 0.0, "optB88-vdW": 0.0, "RPBE": 0.0}, {"member": "γ-TiAl(110)", "note": "AlF or AlF3 or TiF3 leaves as fast as its vapour pressure in the model allows at 275 to 375 °C in rev-vdW-DF2; 375 to 575 °C in r²SCAN+rVV10; 275 to 425 °C in optB88-vdW. That rate is an upper bound, and the pressure can be several powers of ten off, so any etching, onset or end of growth there is unsure. In rev-vdW-DF2 at 225 to 400 °C a dose converts or removes nearly all of the main solid in the one layer within reach, so with a deeper reach it might go on. Near or below the simulated amounts of C*, DFT's layers rebuild the face or react, so their saturation is unsure, and a real face may go on reacting.", "rev-vdW-DF2": 0.0, "r²SCAN+rVV10": 0.0, "optB88-vdW": 0.0, "RPBE": 0.0}], "agreement": {"margin": 25.0, "all methods but RPBE": {"on_each_member's_sign": {"agree": 0, "disagree": 0, "too_close_to_tell": 2}, "on_each_pair's_order": {"agree": 0, "disagree": 0, "too_close_to_tell": 1}}, "all methods": {"on_each_member's_sign": {"agree": 0, "disagree": 0, "too_close_to_tell": 2}, "on_each_pair's_order": {"agree": 0, "disagree": 0, "too_close_to_tell": 1}}, "r²SCAN+rVV10 against rev-vdW-DF2": {"on_each_member's_sign": {"agree": 0, "disagree": 0, "too_close_to_tell": 2}, "on_each_pair's_order": {"agree": 0, "disagree": 0, "too_close_to_tell": 1}, "mean_difference": 0.0, "mean_absolute_difference_as_percent_of_the_mean_size": null, "mean_absolute_difference_in_changes_between_members_as_percent_of_their_mean_size": null}, "optB88-vdW against rev-vdW-DF2": {"on_each_member's_sign": {"agree": 0, "disagree": 0, "too_close_to_tell": 2}, "on_each_pair's_order": {"agree": 0, "disagree": 0, "too_close_to_tell": 1}, "mean_difference": 0.0, "mean_absolute_difference_as_percent_of_the_mean_size": null, "mean_absolute_difference_in_changes_between_members_as_percent_of_their_mean_size": null}, "RPBE against rev-vdW-DF2": {"on_each_member's_sign": {"agree": 0, "disagree": 0, "too_close_to_tell": 2}, "on_each_pair's_order": {"agree": 0, "disagree": 0, "too_close_to_tell": 1}, "mean_difference": 0.0, "mean_absolute_difference_as_percent_of_the_mean_size": null, "mean_absolute_difference_in_changes_between_members_as_percent_of_their_mean_size": null}}}]}